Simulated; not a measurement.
{"series": "Adsorption of the compounds MCp2 on β-Si₃N₄(0001) with 6.0 F and 6.0 NH per nm²", "what_changes": "the central atom M", "about": "These values are gathered from the members' own records, and the series may have further members that aren't given here. A pair of members is compared in the methods that have both. The methods disagree on it if two put it in opposite orders, each by more than any stated margin, and it's otherwise too close to tell if one is within that margin. Signs are counted likewise. A percentage is null where the mean size is within the margin. Agreement between methods doesn't show that they're right.", "quantities": [{"quantity": "adsorption energy, in eV", "methods_and_checks": ["Plane-wave PAW DFT, with one adsorbate in a periodic slab's cell. A learned potential proposed the poses, r²SCAN+rVV10 relaxed the best, and the other functionals took its lowest structure, which they relaxed again on metals and left as it was elsewhere, so another form may be lower in them. Each value is for the lowest structure found in which the adsorbate stays whole, counted from the clean slab and the free adsorbate, and is negative for binding. A member that reacted in every start, or in effect in its lowest structure, is missing. Reactions weren't searched for and no barrier was calculated, so a member with no remark on a lower product may be only metastable too. Members can also differ in their cell, as each one's coverage shows, and unlike surfaces in their slab's thickness and in how fully they're ended."], "members": [{"member": "MgCp2", "note": "0.7 per nm²; no bond to the surface; its class is unchecked against measurements", "r²SCAN+rVV10": -0.53, "rev-vdW-DF2": -0.42, "RPBE-D3": -0.46, "HSE06-D3": -0.56, "ωB97M-V": -0.58}, {"member": "CoCp2", "note": "0.7 per nm²; no bond to the surface; its class is unchecked against measurements", "r²SCAN+rVV10": -0.53, "rev-vdW-DF2": -0.41, "RPBE-D3": -0.45, "HSE06-D3": -0.55, "ωB97M-V": -0.59}, {"member": "RuCp2", "note": "0.7 per nm²; no bond to the surface; its class is unchecked against measurements", "r²SCAN+rVV10": -0.54, "rev-vdW-DF2": -0.41, "RPBE-D3": -0.47, "HSE06-D3": -0.57, "ωB97M-V": -0.6}], "agreement": {"margin": 0.05, "all methods": {"on_each_member's_sign": {"agree": 3, "disagree": 0}, "on_each_pair's_order": {"agree": 0, "disagree": 0, "too_close_to_tell": 3}}, "rev-vdW-DF2 against r²SCAN+rVV10": {"on_each_member's_sign": {"agree": 3, "disagree": 0}, "on_each_pair's_order": {"agree": 0, "disagree": 0, "too_close_to_tell": 3}, "mean_difference": 0.12, "mean_absolute_difference_as_percent_of_the_mean_size": 22.5, "mean_absolute_difference_in_changes_between_members_as_percent_of_their_mean_size": null}, "RPBE-D3 against r²SCAN+rVV10": {"on_each_member's_sign": {"agree": 3, "disagree": 0}, "on_each_pair's_order": {"agree": 0, "disagree": 0, "too_close_to_tell": 3}, "mean_difference": 0.0733, "mean_absolute_difference_as_percent_of_the_mean_size": 13.8, "mean_absolute_difference_in_changes_between_members_as_percent_of_their_mean_size": null}, "HSE06-D3 against r²SCAN+rVV10": {"on_each_member's_sign": {"agree": 3, "disagree": 0}, "on_each_pair's_order": {"agree": 0, "disagree": 0, "too_close_to_tell": 3}, "mean_difference": -0.0267, "mean_absolute_difference_as_percent_of_the_mean_size": 5.0, "mean_absolute_difference_in_changes_between_members_as_percent_of_their_mean_size": null}, "ωB97M-V against r²SCAN+rVV10": {"on_each_member's_sign": {"agree": 3, "disagree": 0}, "on_each_pair's_order": {"agree": 0, "disagree": 0, "too_close_to_tell": 3}, "mean_difference": -0.0567, "mean_absolute_difference_as_percent_of_the_mean_size": 10.6, "mean_absolute_difference_in_changes_between_members_as_percent_of_their_mean_size": null}}}]}